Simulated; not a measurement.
{"property": "how strain changes a point defect's energies", "host": "In0.5Ga0.5As ordered in (001) planes", "formula": "InGaAs2", "defect": "S on a site of As paired with a vacancy of In", "symbol": "S_As–v_In", "method": "Plane-wave PAW DFT, in a supercell of 256 sites with one k-point away from Γ, Gaussian smearing of 0.01 eV and no symmetry, at 0 K and without vibrations, dispersion or spin–orbit coupling. Each charge starts from its own lowest site, structure and spin, which a search of many sites, rebonded shapes and random moves had found in r²SCAN and HSE06, without strain and with an older build. Other low shapes or spins were tried again here, and any that came lower was taken. HSE06 relaxed the atoms to 0.005 eV/Å without strain, and to 0.01 at each strain of the series. DD-r²SCAN and r²SCAN each moved the atoms again, without strain. Each method has its own lattice and elastic constants, and its cutoff's middle is 390 eV in HSE06, 450 eV in DD-r²SCAN and 450 eV in r²SCAN. DD-r²SCAN is a dielectric-dependent global hybrid on r²SCAN, whose 8.0% of exact exchange is the inverse of r²SCAN's optical permittivity. Each relaxed cell was searched for lower electronic states, with an open shell's net spin held. A strained one starts from the unstrained structure and magnetic order, so another form may come lower under strain. Dipoles come from the stress less the perfect supercell's, averaged over the defect's own symmetry. Charged formation energies have Kumagai and Oba's correction, with r²SCAN's static permittivity and its slope in the strain. Their dipoles take the band edge's own slope, in place of the program's estimated offset.", "known_error": "Against measurements, and as a share of their mean size, HSE06 missed the volumes of 12 dopants in Si, Ge, GaAs and diamond by 20% on average, the pressure shifts of 16 levels in Si, Ge, GaAs and InP by 19%, and the traceless dipoles of 6 defects in Si and diamond by 26%, with every clear sign right. Most of those levels' shifts are largely the band's own. No other host was checked, and so no oxide or nitride.", "definitions": "Strain and stress are positive in tension. The conventional cell's a lies along x and its b in the plane of x and y, and tensors are listed as xx, yy, zz, yz, xz and xy. The elastic dipole is minus the formation energy's slope in the strain, with the atoms' chemical potentials fixed. The relaxation volume is that energy's slope in the pressure, where 1 Å³ is 6.24 meV/GPa. It's the crystal's change of volume at a fixed number of sites. An atom's listed neighbours are only its nearest, and may leave out bonds that are over about a tenth longer. So these volumes and the series leave out the new site that a vacancy's atom may take elsewhere, which its formation volume and enthalpy would include. This ordered cell's [1 0 0] is zinc blende's [1 1 0]. A charged defect's values depend on where its electrons go, and have the Fermi level tied to the valence band's top unless they name the conduction band. Where a strain splits either edge, dipoles and slopes take its mean, while the series takes the highest valence state and the lowest conduction one. Under biaxial strain the crystal is a film on the named plane with a free face, and under uniaxial stress a bar along the named direction with free sides, both by linear elasticity. Slopes are for the printed orientation under each equivalent plane or direction. The series takes at each sign the one that lowers the energy most, as if the defect could turn. Each charge is oriented and turned by itself, so the difference of two charges' printed slopes needn't be a level's. The values hold only for the printed form and its copies under the host's symmetry. Any form on an unlike site or along an unlike bond wasn't strained, though it can lie close in energy and have slopes of the other sign.", "notes": ["At the charge 0: Another spin lay close in the search, so the spin is uncertain."], "host_crystal": {"space_group": "P-4m2", "a_b_c_Å": {"HSE06": [4.16, 4.16, 5.926], "DD-r²SCAN": [4.144, 4.144, 5.91], "r²SCAN": [4.153, 4.153, 5.922]}, "volume_per_atom_Å3": {"HSE06": 25.64, "DD-r²SCAN": 25.38, "r²SCAN": 25.54}, "bulk_modulus_GPa": {"HSE06": 64, "DD-r²SCAN": 66, "r²SCAN": 64}, "elastic_constants_in_HSE06_GPa": {"C11": 119, "C12": 24, "C13": 47, "C33": 100, "C44": 47, "C66": 25}, "band_gap_eV": {"HSE06": 0.61, "DD-r²SCAN": 0.67, "r²SCAN": 0.3}, "gap_under_pressure_meV_per_GPa": {"HSE06": 103.9, "DD-r²SCAN": 99.5, "r²SCAN": 96.0}, "dipole_to_add_per_unit_charge_for_the_conduction_band_in_HSE06_eV": [5.9, 5.9, 8.3, 0.0, 0.0, 0.0]}, "states": [{"charge": 0, "net_spin_μB": 2, "structure_in_HSE06": {"point_group_within_0.04_Å": "m", "in_words": "One S has 2 Ga at 2.40 Å and 1 In at 2.58 Å, and lies on a site of As, which in the perfect crystal has 4 neighbours at a mean 2.56 Å. A site of In, which in the perfect crystal has 4 neighbours at a mean 2.62 Å, is empty, with 2 As at 2.29 Å, 1 As at 2.63 Å and 1 S at 2.65 Å from its middle. The host's other largest moves are As by 0.37 Å and As by 0.37 Å. The largest moments, in μB, are 0.60 on As, 0.29 on As and 0.29 on As.", "nearest_atoms_Å": ["S 0.00 1.03 0.84", "As 1.72 -1.06 -2.34", "As -1.72 -1.06 -2.35", "Ga 2.01 1.09 2.14", "Ga -2.01 1.09 2.14", "In 0.00 3.05 -0.77", "As 0.00 -3.11 0.78"]}, "Bader_charges_and_volumes_in_HSE06": "S -0.96 e and 32.5 Å³; the perfect host's As -0.83 e and 31.3 Å³; the perfect host's Ga +0.83 e and 17.1 Å³; the perfect host's In +0.84 e and 22.9 Å³", "elastic_dipole_eV": {"HSE06": [-13.7, -7.1, -5.0, 2.9, 0.0, 0.0], "DD-r²SCAN": [-14.0, -7.8, -5.6, 3.0, 0.0, 0.0], "r²SCAN": [-14.0, -8.3, -6.3, 3.3, 0.0, 0.0]}, "relaxation_volume_Å3": {"HSE06": -21.7, "DD-r²SCAN": -22.3, "r²SCAN": -24.2}, "slopes_of_the_formation_energy": {"meV_per_%_of_biaxial_strain": {"(0 0 1)": {"HSE06": 160, "DD-r²SCAN": 164, "r²SCAN": 162}}, "meV_per_%_of_strain_under_uniaxial_stress": {"[1 0 0]": {"HSE06": 112, "DD-r²SCAN": 112, "r²SCAN": 109}, "[0 1 0]": {"HSE06": 44, "DD-r²SCAN": 49, "r²SCAN": 51}}}}, {"charge": -1, "net_spin_μB": 1, "structure_in_HSE06": {"point_group_within_0.04_Å": "m", "in_words": "One S has 2 Ga at 2.39 Å and 1 In at 2.56 Å, and lies on a site of As, which in the perfect crystal has 4 neighbours at a mean 2.56 Å. A site of In, which in the perfect crystal has 4 neighbours at a mean 2.62 Å, is empty, with 3 As at 2.23 to 2.29 Å and 1 S at 2.68 Å from its middle. The host's other largest moves are As by 0.40 Å, As by 0.38 Å and As by 0.38 Å. The largest moments, in μB, are 0.27 on As and 0.27 on As.", "nearest_atoms_Å": ["S -1.04 0.00 -0.84", "As 2.77 0.00 -0.58", "As 1.06 -1.71 2.36", "As 1.06 1.71 2.36", "Ga -1.06 2.00 -2.15", "Ga -1.06 -2.00 -2.15", "In -3.04 0.00 0.77"]}, "Bader_charges_and_volumes_in_HSE06": "S -0.95 e and 31.6 Å³", "elastic_dipole_eV": {"HSE06": [-9.3, -18.3, -5.3, 0.0, 1.6, 0.0], "DD-r²SCAN": [-9.7, -18.6, -5.6, 0.0, 1.5, 0.0], "r²SCAN": [-9.7, -18.1, -5.8, 0.0, 1.5, 0.0]}, "relaxation_volume_Å3": {"HSE06": -27.8, "DD-r²SCAN": -27.7, "r²SCAN": -28.4}, "relaxation_volume_with_the_Fermi_level_at_the_conduction_band_Å3": {"HSE06": -44.5, "DD-r²SCAN": -43.7, "r²SCAN": -43.8}, "slopes_of_the_formation_energy": {"meV_per_%_of_biaxial_strain": {"(0 0 1)": {"HSE06": 226, "DD-r²SCAN": 229, "r²SCAN": 223}}, "meV_per_%_of_strain_under_uniaxial_stress": {"[1 0 0]": {"HSE06": 65, "DD-r²SCAN": 68, "r²SCAN": 67}, "[0 1 0]": {"HSE06": 156, "DD-r²SCAN": 158, "r²SCAN": 152}}}}, {"charge": -2, "net_spin_μB": 0, "structure_in_HSE06": {"point_group_within_0.04_Å": "m", "in_words": "One S has 2 Ga at 2.39 Å and 1 In at 2.56 Å, and lies on a site of As, which in the perfect crystal has 4 neighbours at a mean 2.56 Å. A site of In, which in the perfect crystal has 4 neighbours at a mean 2.62 Å, is empty, with 3 As at 2.21 to 2.24 Å and 1 S at 2.67 Å from its middle. The host's other largest moves are As by 0.41 Å, As by 0.39 Å and As by 0.39 Å.", "nearest_atoms_Å": ["S -1.04 0.00 -0.84", "As 2.77 0.00 -0.56", "As 1.06 -1.73 2.25", "As 1.06 1.73 2.25", "Ga -1.05 2.01 -2.13", "Ga -1.05 -2.01 -2.13", "In -3.03 0.00 0.79"]}, "Bader_charges_and_volumes_in_HSE06": "S -0.95 e and 31.4 Å³", "elastic_dipole_eV": {"HSE06": [-12.8, -13.6, -5.5, 0.0, 1.6, 0.0], "DD-r²SCAN": [-13.3, -13.8, -5.7, 0.0, 1.4, 0.0], "r²SCAN": [-13.2, -13.7, -5.9, 0.0, 1.4, 0.0]}, "relaxation_volume_Å3": {"HSE06": -27.0, "DD-r²SCAN": -26.8, "r²SCAN": -27.8}, "relaxation_volume_with_the_Fermi_level_at_the_conduction_band_Å3": {"HSE06": -60.2, "DD-r²SCAN": -58.7, "r²SCAN": -58.6}, "slopes_of_the_formation_energy": {"meV_per_%_of_biaxial_strain": {"(0 0 1)": {"HSE06": 213, "DD-r²SCAN": 216, "r²SCAN": 213}}, "meV_per_%_of_strain_under_uniaxial_stress": {"[1 0 0]": {"HSE06": 100, "DD-r²SCAN": 104, "r²SCAN": 102}, "[0 1 0]": {"HSE06": 108, "DD-r²SCAN": 109, "r²SCAN": 107}}}}], "levels": [{"transition": "(0/-1)", "notes": ["In r²SCAN it lies outside the gap."], "above_the_valence_band_eV": {"HSE06": 0.17, "DD-r²SCAN": 0.15, "r²SCAN": 0.0}, "growth_of_its_distance_from_the_valence_band_meV_per_GPa": {"HSE06": -38, "DD-r²SCAN": -34, "r²SCAN": -26}, "growth_of_its_distance_from_the_conduction_band_meV_per_GPa": {"HSE06": 142, "DD-r²SCAN": 133, "r²SCAN": 122}}, {"transition": "(-1/-2)", "notes": ["In r²SCAN it lies outside the gap."], "above_the_valence_band_eV": {"HSE06": 0.47, "DD-r²SCAN": 0.49, "r²SCAN": 0.33}, "growth_of_its_distance_from_the_valence_band_meV_per_GPa": {"HSE06": 5, "DD-r²SCAN": 6, "r²SCAN": 4}, "growth_of_its_distance_from_the_conduction_band_meV_per_GPa": {"HSE06": 98, "DD-r²SCAN": 93, "r²SCAN": 92}}], "agreement_of_the_methods": "Each of the defect's volumes and slopes has 3 methods. Of the 18 that aren't close to zero, they agree on every sign, and their range is a median 4% of the largest size. They agree on the order of the charges' volumes.", "series_in_HSE06": {"hydrostatic_pressure": {"volume_change_%": [-1.5, 0.0, 1.5], "pressure_GPa": [1.0, 0.0, -0.92], "band_gap_eV": [0.708, 0.608, 0.509], "charge_0": {"change_in_formation_energy_meV": [-142, 0, 118], "mean_distance_from_S_to_its_2_nearest_Ga_Å": [2.386, 2.395, 2.404], "mean_distance_from_an_empty_site_of_In_to_its_neighbours_Å": [2.413, 2.465, 2.517]}, "charge_-1": {"change_in_formation_energy_meV": [-179, 0, 156], "mean_distance_from_S_to_its_2_nearest_Ga_Å": [2.384, 2.393, 2.402], "mean_distance_from_an_empty_site_of_In_to_its_neighbours_Å": [2.33, 2.374, 2.417]}, "charge_-2": {"change_in_formation_energy_meV": [-174, 0, 153], "mean_distance_from_S_to_its_2_nearest_Ga_Å": [2.384, 2.393, 2.403], "mean_distance_from_an_empty_site_of_In_to_its_neighbours_Å": [2.302, 2.341, 2.38]}, "(0/-1)_above_the_valence_band_eV": [0.131, 0.168, 0.206], "(-1/-2)_above_the_valence_band_eV": [0.478, 0.473, 0.469]}, "biaxial_strain_on_(0 0 1)": {"strain_%": [-2.0, -1.0, 0.0, 1.0, 2.0], "stress_GPa": [-2.12, -1.02, 0.0, 0.96, 1.85], "volume_change_per_unit_strain": 1.05, "band_gap_eV": [0.675, 0.645, 0.608, 0.566, 0.484], "rise_of_the_valence_top_beyond_its_mean_slope_meV": [7, 2, 0, 1, 41], "what_spin–orbit_coupling_would_add_to_that_rise_meV": [1, 0, 0, 0, -10], "charge_0": {"change_in_formation_energy_meV": [-384, -176, 0, 144, 259], "mean_distance_from_S_to_its_2_nearest_Ga_Å": [2.375, 2.385, 2.395, 2.405, 2.417], "mean_distance_from_an_empty_site_of_In_to_its_neighbours_Å": [2.412, 2.438, 2.465, 2.495, 2.526]}, "charge_-1": {"change_in_formation_energy_meV": [-517, -242, 0, 211, 356], "mean_distance_from_S_to_its_2_nearest_Ga_Å": [2.371, 2.382, 2.393, 2.404, 2.415], "mean_distance_from_an_empty_site_of_In_to_its_neighbours_Å": [2.328, 2.349, 2.374, 2.402, 2.43]}, "charge_-2": {"change_in_formation_energy_meV": [-482, -227, 0, 202, 308], "mean_distance_from_S_to_its_2_nearest_Ga_Å": [2.372, 2.382, 2.393, 2.404, 2.416], "mean_distance_from_an_empty_site_of_In_to_its_neighbours_Å": [2.305, 2.322, 2.341, 2.362, 2.383]}, "(0/-1)_above_the_valence_band_eV": [0.036, 0.102, 0.168, 0.235, 0.265], "(-1/-2)_above_the_valence_band_eV": [0.508, 0.488, 0.473, 0.463, 0.425]}, "uniaxial_stress_along_[1 0 0]_unless_another_is_named": {"strain_%": [-1.0, 0.0, 1.0], "stress_GPa": [-0.99, 0.0, 0.95], "volume_change_per_unit_strain": 0.52, "band_gap_eV": [0.587, 0.608, 0.552], "rise_of_the_valence_top_beyond_its_mean_slope_meV": [39, 0, 36], "what_spin–orbit_coupling_would_add_to_that_rise_meV": [-29, 0, -25], "charge_0": {"direction": ["[1 0 0]", null, "[0 1 0]"], "change_in_formation_energy_meV": [-119, 0, 39], "mean_distance_from_S_to_its_2_nearest_Ga_Å": [2.385, 2.395, 2.394], "mean_distance_from_an_empty_site_of_In_to_its_neighbours_Å": [2.452, 2.465, 2.479]}, "charge_-1": {"direction": ["[0 1 0]", null, "[1 0 0]"], "change_in_formation_energy_meV": [-204, 0, 25], "mean_distance_from_S_to_its_2_nearest_Ga_Å": [2.383, 2.393, 2.393], "mean_distance_from_an_empty_site_of_In_to_its_neighbours_Å": [2.361, 2.374, 2.384]}, "charge_-2": {"direction": ["[0 1 0]", null, "[1 0 0]"], "change_in_formation_energy_meV": [-191, 0, 25], "mean_distance_from_S_to_its_2_nearest_Ga_Å": [2.383, 2.393, 2.394], "mean_distance_from_an_empty_site_of_In_to_its_neighbours_Å": [2.333, 2.341, 2.352]}, "(0/-1)_above_the_valence_band_eV": [0.084, 0.168, 0.154], "(-1/-2)_above_the_valence_band_eV": [0.485, 0.473, 0.472]}}, "run_times": ["r²SCAN relaxation and search for lower states of the perfect supercell, in the DFT code (256 atoms): 312 s on 32 vCPUs (AMD EPYC).", "r²SCAN relaxation, in the DFT code, 5 runs (255 atoms): 500 to 966 s each on 32 vCPUs (AMD EPYC 9755, Intel Xeon 6975P-C).", "r²SCAN relaxation, in the DFT code, 3 runs (255 atoms): 464 to 573 s each on 16 vCPUs (Intel Xeon 6975P-C).", "HSE06 relaxation and search for lower states of the perfect supercell, in the DFT code (256 atoms): 104 s on one H200.", "HSE06 relaxation, in the DFT code, 2 runs (255 atoms): 33 to 46 s each on one H100.", "HSE06 relaxation and search for lower states, in the DFT code, 3 runs (255 atoms): 115 to 172 s each on one H100.", "HSE06 relaxations and searches for lower states under strain of the perfect supercell, in the DFT code, 4 runs (256 atoms): 194 to 353 s each on one H200.", "HSE06 relaxations and searches for lower states under strain, in the DFT code, 3 runs (255 atoms): 832 to 863 s each on one H100.", "DD-r²SCAN relaxation and search for lower states of the perfect supercell, in the DFT code (256 atoms): 133 s on one H200.", "DD-r²SCAN relaxation and search for lower states, in the DFT code, 3 runs (255 atoms): 153 to 171 s each on one H100.", "r²SCAN relaxation and search for lower states, in the DFT code, 3 runs (255 atoms): 656 to 1,615 s each on 32 vCPUs (AMD EPYC 9755, Intel Xeon 6975P-C)."]}